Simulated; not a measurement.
{"material": "P-31m CaSb₂O₆(10-11) on I4₁/a SrWO₄(101)", "family": "junctions of semiconductors and insulators", "design": {"substrate": "SrWO4", "film": "CaSb2O6", "fit": 1}, "method": "One abrupt interface between two stoichiometric slabs in vacuum, at 0 K, with the film strained to the substrate. Indices are on the axes of each space group's standard setting. Each crystal was relaxed beforehand in r²SCAN+rVV10 in VASP. The learned potential PET-MAD ranked its faces and endings, and with D3 chose the arrangement, and but for magnetic metals and some other magnets set the film's thinning and inner displacements and each slab's far face, which DFT holds as they are. r²SCAN+rVV10 in our DFT code (PAW, 480 eV, dipole correction) relaxed up to 6 Å on each side of the interface, and the same atoms of each slab alone, for up to three pairs of endings. The values are those of the pair with the highest work of separation less the cost of its two cuts, which is the potential's less what the bare slabs gain in DFT. Band edges are those of the unstrained bulk crystals in HSE06, plus any spin–orbit shift from r²SCAN in VASP, lined up by the atoms' potentials in each slab's middle, and followed to the interface along any field there.", "check_against_measurements": {"summary": "The valence offsets were compared with published measurements on 103 pairs, whatever face was measured, and the conduction offsets on 40, many of them derived from measured gaps. They were 0.91 and 0.93 eV off (root mean square). Half of the valence offsets were within 0.38 eV, but 19 missed by over 1 eV, and the worst by 3.9 eV. Sorted afterwards, those with a face that is said to be made neutral by a partly filled plane, or with a warning of a field, did no better than predicting no change, and those with a gap of over 6 eV were about 1.2 eV off. The work and the dipole are unchecked. About a fifth of the library was added after this comparison: most of its magnets, ordered alloys and semimetals, every crystal of over 24 atoms, and those with Pr, Nd or a noble gas.", "properties": {"valence offset": {"bar": "missed, with a mean error in a change of 0.92 eV, against a bar of 0.35 and 1.76 for predicting no change", "least_change_taken_as_resolved": "0.95 eV"}, "conduction offset": {"bar": "missed, with a mean error in a change of 0.70 eV, against a bar of 0.35 and 1.42 for predicting no change", "least_change_taken_as_resolved": "0.95 eV"}}}, "known_limit": "Our DFT code often warns that a k-mesh, which is shifted off Γ, lacks the crystal's symmetry. For 107 bulk crystals with that warning, the HSE06 gaps were within 0.1 eV of VASP's. Its effect on the slabs is untested.", "warnings": ["Nothing tests how far the two crystals would react in time, or whether this interface could be grown. Other faces, endings or oxygen contents can give very different values."], "substrate": {"formula": "SrWO4", "space_group": "I4_1/a", "lattice_lengths_A": [5.406, 5.406, 11.843], "face": "(101)", "cells_in_the_ending": 1, "outer_planes_before_relaxing": "SrO, O at 0.5 Å, O at 0.9 Å, WO at 1.4 Å", "on_the_relaxed_bare_face": "each element's outermost atom lies at a depth of 0.0 Å for O, 0.3 Å for Sr and 1.2 Å for W", "hse06_gap_eV": 5.95, "r2scan_rvv10_gap_without_spin_orbit_coupling_eV": 4.91, "spin_orbit_coupling_included": true, "bare_ionisation_energy_eV": 6.68, "bare_electron_affinity_eV": 0.73}, "film": {"formula": "CaSb2O6", "space_group": "P-31m", "lattice_lengths_A": [5.253, 5.253, 4.989], "face": "(10-11)", "cells_in_the_ending": 1, "outer_planes_before_relaxing": "O₂, SbO at 0.8 Å, CaO at 1.3 Å, Sb at 1.7 Å", "on_the_relaxed_bare_face": "each element's outermost atom lies at a depth of 0.0 Å for O, 0.7 Å for Sb and 1.1 Å for Ca", "note": "The lattice lengths are the unstrained crystal's, and the bare levels the strained film's.", "hse06_gap_eV": 4.8, "r2scan_rvv10_gap_without_spin_orbit_coupling_eV": 3.64, "spin_orbit_coupling_included": true, "bare_ionisation_energy_eV": 8.96, "bare_electron_affinity_eV": 4.15}, "fit": "1 cell of CaSb₂O₆(10-11) on 1 of SrWO₄(101), with [1-210] along [010], in 35.2 Å² and 102 atoms; the film is strained by +2.9% and −3.6% in the plane and +0.1% along its normal", "values": {"valence_offset_eV": -0.78, "conduction_offset_eV": -1.93, "work_of_separation_J_per_m2": 1.21, "shortest_distance_across_A": 2.05, "interface_dipole_eV": 1.5, "alignment": "staggered (type II), with the lower conduction edge in CaSb₂O₆ and the higher valence edge in SrWO₄"}, "standard_errors": {}, "definitions": {"valence_offset_eV": "The film's valence edge less the substrate's.", "conduction_offset_eV": "The film's conduction edge less the substrate's.", "work_of_separation_J_per_m2": "The energy to part the interface into two relaxed slabs, with the film still strained.", "shortest_distance_across_A": "The shortest distance between an atom of the substrate and one of the film.", "interface_dipole_eV": "How far joining raises the film's levels against the substrate's, from where a common vacuum level puts them."}, "search": ["the learned potential PET-MAD, with D3's dispersion, relaxed 32 placings, and has a work of separation of 1.25 J/m² for this one", "SrWO₄ ends, before relaxing and in one cell of its face, in SrO, O at 0.5 Å, O at 0.9 Å, WO at 1.4 Å", "CaSb₂O₆ ends, before relaxing and in one cell of its face, in O₂, SbO at 0.8 Å, CaO at 1.3 Å, Sb at 1.7 Å"], "other_endings": [], "bonding": "shortest distance across 2.05 Å (Sb–O, the film's atom first); contacts within 1.17 times their covalent radii and 0.7 Å of both atoms' shortest: Sb–O 2.8 per nm² at 2.05 Å, O–Sr 8.5 per nm² at 2.61–2.85 Å", "structure": {"cell_A": [[5.406, 0.0, 0.0], [2.703, 6.509, 0.0], [0.0, 0.0, 53.76]], "symbols": "Sr O O O W O O W O O O Sr Sr O O O W O O W O O O Sr Sr O O O W O O W O O O Sr Sr O O O W O O W O O O Sr O O Sb O Ca O Sb O O O O Sb O Ca O Sb O O O O Sb O Ca O Sb O O O O Sb O Ca O Sb O O O O Sb O Ca O Sb O O O O Sb O Ca O Sb O O", "substrate_atoms": 48, "positions_from_the_learned_potential_A": [[2.77, 1.38, 7.57], [7.05, 5.99, 7.28], [3.36, 3.72, 7.69], [6.12, 2.72, 8.2], [2.7, 5.18, 8.44], [4.09, 6.29, 8.76], [4.14, 1.23, 9.56], [5.42, 2.46, 9.8], [7.28, 4.8, 10.0], [4.62, 3.89, 10.53], [1.32, 1.89, 10.88], [5.4, 6.25, 11.0], [2.7, 3.59, 12.23], [4.13, 1.47, 12.35], [3.48, 5.98, 12.72], [6.18, 5.08, 13.12], [5.41, 0.9, 13.46], [1.27, 2.12, 13.76], [4.13, 3.49, 14.4], [5.41, 4.71, 14.69], [4.63, 0.53, 15.03], [4.63, 6.14, 15.44], [6.68, 4.14, 15.81], [2.7, 2.02, 15.92], [2.7, 5.83, 17.15], [4.13, 3.72, 17.26], [0.78, 1.71, 17.63], [3.48, 0.82, 18.04], [5.41, 3.14, 18.38], [6.68, 4.36, 18.68], [4.13, 5.74, 19.31], [2.7, 0.45, 19.61], [4.63, 2.77, 19.95], [1.93, 1.88, 20.36], [6.68, 6.4, 20.72], [2.71, 4.27, 20.86], [5.39, 1.56, 22.07], [4.13, 5.98, 22.26], [6.11, 3.99, 22.44], [3.44, 2.93, 22.95], [5.41, 5.38, 23.35], [3.88, 0.18, 23.7], [1.26, 1.58, 24.3], [2.58, 2.76, 24.49], [4.55, 5.0, 24.85], [1.79, 4.27, 24.86], [3.64, 2.26, 25.92], [2.69, 6.4, 25.82], [4.68, 0.65, 46.48], [6.51, 4.39, 46.37], [5.89, 6.04, 45.76], [2.11, 1.24, 45.77], [2.96, 3.4, 45.37], [4.06, 5.43, 45.17], [0.4, 0.67, 44.88], [5.13, 2.49, 44.42], [6.86, 6.29, 44.07], [2.14, 3.53, 43.18], [1.18, 0.86, 43.03], [5.84, 2.65, 42.57], [4.83, 4.34, 42.28], [5.83, 6.41, 41.97], [4.16, 1.95, 41.72], [3.14, 3.63, 41.46], [2.44, 5.44, 41.05], [1.44, 2.75, 40.84], [4.84, 6.51, 39.82], [3.84, 3.81, 39.61], [3.14, 5.62, 39.19], [4.82, 0.79, 38.92], [5.84, 2.85, 38.64], [6.86, 4.91, 38.36], [3.14, 0.08, 38.1], [2.44, 1.89, 37.68], [4.14, 5.71, 37.47], [4.84, 2.95, 36.45], [3.84, 0.26, 36.24], [3.14, 2.07, 35.82], [2.12, 3.75, 35.56], [3.14, 5.81, 35.28], [1.46, 1.35, 35.0], [5.84, 3.03, 34.73], [5.14, 4.84, 34.32], [4.14, 2.15, 34.11], [7.54, 5.91, 33.08], [6.54, 3.21, 32.87], [5.84, 5.03, 32.47], [2.12, 0.21, 32.18], [3.12, 2.27, 31.88], [4.17, 4.32, 31.62], [3.14, 6.01, 31.36], [5.09, 1.29, 30.89], [6.86, 5.09, 30.76], [2.11, 2.34, 29.66], [3.83, 6.16, 29.5], [5.83, 1.46, 29.04], [4.82, 3.14, 28.65], [5.94, 5.14, 28.69], [4.15, 0.75, 28.11], [3.06, 2.54, 27.88], [2.38, 4.29, 27.58], [1.45, 1.4, 27.34]], "relaxed_positions_A": [[2.77, 1.38, 7.57], [7.05, 5.99, 7.28], [3.36, 3.72, 7.69], [6.12, 2.72, 8.2], [2.7, 5.18, 8.44], [4.09, 6.29, 8.76], [4.14, 1.23, 9.56], [5.42, 2.46, 9.8], [7.28, 4.8, 10.0], [4.62, 3.89, 10.53], [1.32, 1.89, 10.88], [5.4, 6.25, 11.0], [2.7, 3.59, 12.23], [4.13, 1.47, 12.35], [3.48, 5.98, 12.72], [6.18, 5.08, 13.12], [5.41, 0.9, 13.46], [1.27, 2.12, 13.76], [4.13, 3.49, 14.4], [5.41, 4.71, 14.69], [4.63, 0.53, 15.03], [4.63, 6.14, 15.44], [6.68, 4.14, 15.81], [2.7, 2.02, 15.92], [2.7, 5.83, 17.15], [4.13, 3.72, 17.26], [0.78, 1.71, 17.63], [3.48, 0.82, 18.04], [5.41, 3.14, 18.38], [6.68, 4.36, 18.68], [4.13, 5.74, 19.31], [2.7, 0.45, 19.61], [4.63, 2.77, 19.95], [1.93, 1.88, 20.36], [6.67, 6.39, 20.73], [2.71, 4.27, 20.84], [5.39, 1.56, 22.06], [4.12, 5.98, 22.26], [6.11, 4.0, 22.45], [3.45, 2.95, 22.95], [5.4, 5.39, 23.34], [3.88, 0.2, 23.69], [1.26, 1.59, 24.29], [2.58, 2.76, 24.49], [4.56, 5.01, 24.86], [1.8, 4.28, 24.87], [3.66, 2.25, 25.91], [2.68, 6.43, 25.77], [4.67, 0.63, 46.45], [6.51, 4.38, 46.34], [5.89, 6.02, 45.73], [2.11, 1.22, 45.74], [2.96, 3.38, 45.34], [4.06, 5.41, 45.14], [0.4, 0.66, 44.85], [5.13, 2.48, 44.39], [6.86, 6.27, 44.04], [2.14, 3.52, 43.16], [1.17, 0.84, 43.0], [5.84, 2.63, 42.54], [4.83, 4.33, 42.26], [5.83, 6.39, 41.94], [4.16, 1.93, 41.69], [3.14, 3.62, 41.44], [2.43, 5.43, 41.02], [1.44, 2.74, 40.81], [4.84, 6.49, 39.79], [3.84, 3.8, 39.58], [3.14, 5.61, 39.16], [4.82, 0.78, 38.89], [5.84, 2.84, 38.61], [6.86, 4.89, 38.34], [3.14, 0.06, 38.07], [2.43, 1.87, 37.65], [4.14, 5.69, 37.44], [4.84, 2.94, 36.42], [3.84, 0.24, 36.21], [3.14, 2.05, 35.8], [2.12, 3.73, 35.53], [3.14, 5.79, 35.25], [1.46, 1.34, 34.97], [5.84, 3.02, 34.7], [5.14, 4.83, 34.29], [4.14, 2.14, 34.08], [7.54, 5.89, 33.06], [6.54, 3.2, 32.85], [5.84, 5.01, 32.44], [2.12, 0.19, 32.16], [3.12, 2.25, 31.84], [4.17, 4.3, 31.6], [3.14, 5.98, 31.34], [5.11, 1.27, 30.87], [6.86, 5.07, 30.74], [2.13, 2.3, 29.65], [3.83, 6.13, 29.49], [5.84, 1.43, 29.02], [4.84, 3.11, 28.65], [5.95, 5.12, 28.64], [4.17, 0.73, 28.11], [3.08, 2.51, 27.87], [2.4, 4.26, 27.6], [1.47, 1.38, 27.33]], "largest_force_eV_per_A": 0.022}, "run_times": ["structure search with the learned potential PET-MAD and D3 (102 atoms): 419 s on 16 vCPUs (AMD EPYC).", "r²SCAN+rVV10 potentials and edges of a bulk crystal in our DFT code, 2 runs (9 to 12 atoms): 4 to 6 s each on 16 vCPUs (AMD EPYC).", "HSE06 band edges of a bulk crystal in our DFT code, 2 runs (9 to 12 atoms): 10 to 15 s each on 16 vCPUs (AMD EPYC, Intel Xeon).", "r²SCAN+rVV10 relaxation of a slab in our DFT code, 3 runs (48 to 102 atoms): 70 to 400 s each on 16 vCPUs (Intel Xeon).", "r²SCAN+rVV10 single point of a slab in our DFT code, 3 runs (48 to 102 atoms): 34 to 75 s each on 16 vCPUs (AMD EPYC, Intel Xeon)."]}